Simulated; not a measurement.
{"material": "P6₃/mmc NiSb(10-10) on F-43m AlSb(110)", "family": "metals on semiconductors and insulators", "design": {"substrate": "AlSb", "film": "NiSb", "fit": 1}, "method": "One abrupt interface between two stoichiometric slabs in vacuum, at 0 K, with the film strained to the substrate. Each crystal was relaxed beforehand in r²SCAN+rVV10 in VASP. The learned potential PET-MAD ranked its faces and endings, and with D3 chose the arrangement, and but for a ferromagnet set the film's thinning and inner displacements and each slab's far face, which DFT holds as they are. r²SCAN+rVV10 in our DFT code (PAW, 480 eV, dipole correction) relaxed up to 6 Å on each side of the interface, and the same atoms of each slab alone, for up to three pairs of endings. The values are those of the pair with the highest work of separation less what its two cuts cost in the potential. Band edges are those of the unstrained bulk crystals in HSE06, plus any spin–orbit shift from r²SCAN in VASP, lined up by the atoms' potentials in each slab's middle, and followed to the interface along any field there.", "check_against_measurements": {"summary": "The barriers were compared with published measurements on 249 pairs, whatever face was measured and with a pair's two barriers related by its measured gap, and were 0.45 eV off for electrons and 0.53 for holes (root mean square), with the largest misses on wide gaps. Their differences between two substrates under one metal beat predicting none, though for electrons only narrowly without the gaps of over 5 eV, but those between two metals on one substrate didn't: they were 0.44 eV off against 0.38, though 70% of those measured at 0.2 eV or more had the right sign. The works were compared with those of 62 pairs, mostly from liquid drops on ceramics or glass and then raised by 28% (the median by which the solid metals' calculated surface energies exceed their liquids' measured surface tensions), and were 0.76 J/m² too high on average, most of all on nitrides, SiC and diamond, and their differences were worse than predicting none (1.04 against 0.54 J/m²). The dipole is unchecked. Where two metals' barriers were calculated to differ by 0.65 eV or more, the measured difference was typically a third of that, so a ranking of metals is the calculation's, and may not hold in real contacts. The 25 electron barriers that were calculated at 0.6 eV or less, with 1.5 eV or more for holes, were 0.5 eV too low on average. About a fifth of the library was added after this comparison: most of its magnets, ordered alloys and semimetals, every crystal of over 24 atoms, and those with Pr, Nd or a noble gas. Eleven electron barriers with those metals, seven of them Cr's, were then 0.77 eV off, or 0.43 without Cr on BN, which was 2.2 eV too low. Three more were stopped unfinished.", "properties": {"electron barrier": {"bar": "missed, with an error in a change of substrate of 0.63 eV, against a bar of 0.40 and 1.31 for predicting no change", "least_change_taken_as_resolved": "0.65 eV"}, "hole barrier": {"bar": "missed, with an error in a change of substrate of 0.80 eV, against a bar of 0.40 and 1.71 for predicting no change", "least_change_taken_as_resolved": "0.8 eV"}}, "failed": {"a barrier's change between two metals on one substrate": "an error of 0.44 eV, against a bar of 0.40 and 0.38 for predicting no change", "work of separation": "an error in a change of 1.04 J/m², against a bar of 0.45 and 0.54 for predicting no change"}}, "known_limit": "Against measurements of liquid metals on crystals with a gap, this method's works of separation did worse than predicting no change. They are those of ideal, clean faces, and can be many times the measured ones, above all on diamond, SiC and nitrides. Our DFT code often warns that a k-mesh, which is shifted off Γ, lacks the crystal's symmetry. For 107 bulk crystals with that warning, the HSE06 gaps were within 0.1 eV of VASP's. Its effect on the slabs is untested.", "warnings": ["Nothing tests whether the two crystals would react, or whether this interface could be grown. Other faces, endings or oxygen contents can give very different values."], "substrate": {"formula": "AlSb", "space_group": "F-43m", "lattice_lengths_A": [6.165, 6.165, 6.165], "face": "(110)", "cells_in_the_ending": 1, "outer_planes_before_relaxing": "AlSb, AlSb at 2.2 Å", "hse06_gap_eV": 1.55, "spin_orbit_coupling_included": true, "bare_ionisation_energy_eV": 5.07, "bare_electron_affinity_eV": 3.51}, "film": {"formula": "NiSb", "space_group": "P6_3/mmc", "lattice_lengths_A": [3.915, 3.915, 5.102], "face": "(10-10)", "cells_in_the_ending": 1, "outer_planes_before_relaxing": "Sb, Ni₂ at 1.1 Å, Sb at 2.3 Å", "bare_work_function_eV": 4.8}, "fit": "4 cells of NiSb(10-10) on 3 of AlSb(110), with [1-210] along [1-1-2], in 80.6 Å² and 130 atoms; the film is strained by +4.7% and −3.6% in the plane and −0.3% along its normal", "values": {"electron_barrier_eV": 1.03, "hole_barrier_eV": 0.52, "work_of_separation_J_per_m2": 0.81, "shortest_distance_across_A": 2.53, "interface_dipole_eV": 0.25}, "standard_errors": {}, "definitions": {"electron_barrier_eV": "The substrate's conduction edge less the Fermi level.", "hole_barrier_eV": "The Fermi level less the substrate's valence edge.", "work_of_separation_J_per_m2": "The energy to part the interface into two relaxed slabs, with the film still strained.", "shortest_distance_across_A": "The shortest distance between an atom of the substrate and one of the film.", "interface_dipole_eV": "How far joining raises the film's levels against the substrate's, from where a common vacuum level puts them."}, "search": ["the learned potential PET-MAD, with D3's dispersion, relaxed 32 placings, and has a work of separation of 0.92 J/m² for this one", "AlSb ends, before relaxing and in one cell of its face, in AlSb, AlSb at 2.2 Å", "NiSb ends, before relaxing and in one cell of its face, in Sb, Ni₂ at 1.1 Å, Sb at 2.3 Å"], "other_endings": [], "bonding": "shortest distance across 2.53 Å (Ni–Al, the film's atom first); contacts within 1.17 times their covalent radii and 0.7 Å of both atoms' shortest: Ni–Al 2.5 per nm² at 2.53–2.54 Å, Sb–Al 2.5 per nm² at 2.63–2.66 Å, Ni–Sb 2.5 per nm² at 2.71–2.95 Å, Sb–Sb 2.5 per nm² at 2.80–2.82 Å", "structure": {"cell_A": [[4.359, 6.165, 0.0], [-8.719, 6.165, 0.0], [0.0, 0.0, 50.4]], "symbols": "Al Sb Al Sb Al Sb Al Sb Al Sb Al Sb Al Sb Al Sb Al Sb Al Sb Al Sb Al Sb Al Sb Al Sb Al Sb Al Sb Al Sb Al Sb Al Sb Al Sb Al Sb Al Sb Al Sb Al Sb Al Sb Al Sb Al Sb Al Sb Al Sb Al Sb Al Sb Al Sb Al Sb Sb Ni Ni Sb Sb Ni Ni Sb Sb Ni Ni Sb Sb Ni Ni Sb Sb Ni Ni Sb Sb Ni Ni Sb Sb Ni Ni Sb Sb Ni Ni Sb Sb Ni Ni Sb Sb Ni Ni Sb Sb Ni Ni Sb Sb Ni Ni Sb Sb Ni Ni Sb Sb Ni Ni Sb Sb Ni Ni Sb Sb Ni Ni Sb", "substrate_atoms": 66, "positions_from_the_learned_potential_A": [[-4.37, 6.65, 7.89], [-2.18, 7.9, 7.08], [-2.18, 9.22, 9.41], [-4.36, 10.77, 9.55], [-4.36, 6.19, 11.71], [-2.18, 7.74, 11.66], [-2.18, 9.25, 13.87], [-4.36, 10.79, 13.87], [-4.36, 6.17, 16.05], [-2.18, 7.71, 16.05], [-2.18, 9.25, 18.23], [-4.36, 10.79, 18.23], [-4.36, 6.17, 20.41], [-2.18, 7.71, 20.41], [-2.18, 9.25, 22.59], [-4.36, 10.79, 22.59], [-4.44, 6.19, 24.7], [-2.22, 7.65, 24.7], [-2.31, 9.22, 26.81], [-4.34, 10.84, 27.25], [-4.66, 6.2, 28.73], [-2.28, 7.44, 28.77], [-0.01, 0.49, 7.89], [-6.54, 7.9, 7.08], [-6.54, 9.22, 9.41], [0.0, 4.61, 9.55], [-0.0, 0.02, 11.71], [-6.54, 7.74, 11.66], [-6.54, 9.25, 13.87], [0.0, 4.62, 13.87], [0.0, 0.0, 16.05], [-6.54, 7.71, 16.05], [-6.54, 9.25, 18.23], [0.0, 4.62, 18.23], [-8.72, 6.17, 20.41], [-6.54, 7.71, 20.41], [2.18, 3.08, 22.59], [0.0, 4.62, 22.59], [-4.33, 12.26, 24.89], [-6.56, 7.76, 24.87], [-6.49, 9.26, 27.15], [0.08, 4.65, 26.84], [-4.21, 12.1, 29.83], [-6.66, 7.9, 29.52], [-0.01, 6.65, 7.89], [-2.18, 1.73, 7.08], [-2.18, 3.06, 9.41], [-4.36, 4.61, 9.55], [-0.0, 6.19, 11.71], [-2.18, 1.57, 11.66], [-2.18, 3.08, 13.87], [-4.36, 4.62, 13.87], [0.0, 6.17, 16.05], [-2.18, 1.54, 16.05], [-2.18, 3.08, 18.23], [-4.36, 4.62, 18.23], [0.0, 6.17, 20.41], [-2.18, 1.54, 20.41], [-2.18, 3.08, 22.59], [-4.36, 4.62, 22.59], [0.02, 6.21, 24.7], [-2.13, 1.51, 24.7], [-2.14, 3.25, 26.7], [-4.46, 4.51, 26.75], [0.16, 6.34, 28.84], [-1.89, 1.44, 28.55], [-0.07, 8.41, 43.32], [-4.39, 4.52, 42.1], [-2.3, 3.04, 42.1], [-0.08, 3.78, 41.18], [-3.34, 3.79, 39.94], [-3.35, 6.11, 38.86], [-1.15, 4.55, 38.86], [-1.16, 2.24, 37.72], [-0.07, 8.41, 36.63], [-4.45, 4.57, 35.5], [-2.24, 3.01, 35.51], [-0.0, 3.74, 34.38], [-3.34, 3.8, 33.29], [-1.15, 9.16, 32.35], [1.02, 7.61, 32.35], [-1.35, 2.34, 31.13], [-4.43, 11.49, 43.32], [-0.03, 1.44, 42.1], [-6.66, 6.13, 42.1], [-4.43, 6.87, 41.18], [-7.7, 6.87, 39.94], [1.01, 3.02, 38.86], [-5.51, 7.63, 38.86], [-5.52, 5.33, 37.72], [-4.43, 11.49, 36.63], [-0.05, 1.47, 35.5], [-6.63, 6.11, 35.49], [-4.51, 6.92, 34.38], [-7.69, 6.88, 33.2], [3.21, 6.11, 32.02], [-3.33, 10.83, 31.92], [-5.33, 5.13, 31.06], [-2.25, 5.33, 43.32], [-2.21, 7.6, 42.1], [-0.12, 6.13, 42.1], [2.1, 6.87, 41.18], [-1.16, 6.87, 39.94], [-1.17, 9.19, 38.86], [1.03, 7.63, 38.86], [1.02, 5.33, 37.72], [-2.25, 5.33, 36.63], [-2.27, 7.65, 35.5], [-0.06, 6.09, 35.5], [2.18, 6.82, 34.4], [-1.16, 6.85, 33.28], [-3.36, 6.13, 32.3], [-1.15, 4.55, 32.29], [0.95, 5.35, 31.12], [-6.61, 8.41, 43.32], [2.15, 4.52, 42.1], [-4.48, 9.21, 42.1], [-2.26, 9.95, 41.18], [-5.52, 9.95, 39.94], [3.19, 6.11, 38.86], [-3.33, 10.71, 38.86], [-3.34, 8.41, 37.72], [-6.61, 8.41, 36.63], [2.13, 4.53, 35.48], [-4.45, 9.2, 35.48], [-2.32, 10.01, 34.38], [-5.51, 9.96, 33.16], [1.02, 2.98, 32.01], [-5.51, 7.6, 31.98], [-3.25, 8.44, 31.18]], "relaxed_positions_A": [[-4.37, 6.65, 7.89], [-2.18, 7.9, 7.08], [-2.18, 9.22, 9.41], [-4.36, 10.77, 9.55], [-4.36, 6.19, 11.71], [-2.18, 7.74, 11.66], [-2.18, 9.25, 13.87], [-4.36, 10.79, 13.87], [-4.36, 6.17, 16.05], [-2.18, 7.71, 16.05], [-2.18, 9.25, 18.23], [-4.36, 10.79, 18.23], [-4.36, 6.17, 20.41], [-2.18, 7.71, 20.41], [-2.18, 9.25, 22.59], [-4.36, 10.79, 22.59], [-4.43, 6.2, 24.69], [-2.21, 7.65, 24.69], [-2.31, 9.22, 26.81], [-4.34, 10.85, 27.25], [-4.64, 6.19, 28.73], [-2.28, 7.44, 28.78], [-0.01, 0.49, 7.89], [-6.54, 7.9, 7.08], [-6.54, 9.22, 9.41], [0.0, 4.61, 9.55], [-0.0, 0.02, 11.71], [-6.54, 7.74, 11.66], [-6.54, 9.25, 13.87], [0.0, 4.62, 13.87], [0.0, 0.0, 16.05], [-6.54, 7.71, 16.05], [-6.54, 9.25, 18.23], [0.0, 4.62, 18.23], [-8.72, 6.17, 20.41], [-6.54, 7.71, 20.41], [2.18, 3.08, 22.59], [0.0, 4.62, 22.59], [-4.34, 12.27, 24.9], [-6.57, 7.77, 24.88], [-6.5, 9.26, 27.17], [0.07, 4.67, 26.85], [-4.18, 12.01, 29.91], [-6.67, 7.89, 29.58], [-0.01, 6.65, 7.89], [-2.18, 1.73, 7.08], [-2.18, 3.06, 9.41], [-4.36, 4.61, 9.55], [-0.0, 6.19, 11.71], [-2.18, 1.57, 11.66], [-2.18, 3.08, 13.87], [-4.36, 4.62, 13.87], [0.0, 6.17, 16.05], [-2.18, 1.54, 16.05], [-2.18, 3.08, 18.23], [-4.36, 4.62, 18.23], [0.0, 6.17, 20.41], [-2.18, 1.54, 20.41], [-2.18, 3.08, 22.59], [-4.36, 4.62, 22.59], [0.04, 6.21, 24.71], [-2.13, 1.53, 24.7], [-2.15, 3.26, 26.72], [-4.47, 4.53, 26.73], [0.15, 6.36, 28.87], [-1.89, 1.41, 28.51], [-0.07, 8.4, 43.38], [-4.38, 4.52, 42.17], [-2.29, 3.04, 42.17], [-0.07, 3.78, 41.24], [-3.34, 3.78, 40.0], [-3.35, 6.1, 38.92], [-1.15, 4.54, 38.92], [-1.16, 2.24, 37.78], [-0.07, 8.41, 36.69], [-4.44, 4.57, 35.53], [-2.23, 3.01, 35.54], [0.01, 3.72, 34.4], [-3.32, 3.79, 33.29], [-1.17, 9.17, 32.4], [1.03, 7.59, 32.35], [-1.32, 2.31, 31.12], [-4.43, 11.49, 43.38], [-0.02, 1.43, 42.17], [-6.65, 6.12, 42.17], [-4.43, 6.86, 41.24], [-7.7, 6.86, 40.0], [1.01, 3.02, 38.92], [-5.51, 7.63, 38.92], [-5.52, 5.32, 37.78], [-4.43, 11.49, 36.69], [-0.06, 1.46, 35.55], [-6.62, 6.11, 35.54], [-4.5, 6.92, 34.4], [-7.68, 6.88, 33.26], [3.25, 6.1, 32.07], [-3.31, 10.83, 31.98], [-5.34, 5.14, 31.08], [-2.25, 5.32, 43.38], [-2.2, 7.6, 42.17], [-0.11, 6.12, 42.17], [2.11, 6.86, 41.24], [-1.16, 6.86, 40.0], [-1.17, 9.18, 38.92], [1.03, 7.63, 38.92], [1.02, 5.32, 37.78], [-2.25, 5.32, 36.69], [-2.26, 7.64, 35.52], [-0.06, 6.08, 35.54], [2.18, 6.82, 34.43], [-1.15, 6.83, 33.28], [-3.36, 6.14, 32.32], [-1.12, 4.52, 32.32], [1.01, 5.31, 31.13], [-6.61, 8.4, 43.38], [2.16, 4.52, 42.17], [-4.47, 9.21, 42.17], [-2.25, 9.94, 41.24], [-5.52, 9.95, 40.0], [3.19, 6.1, 38.92], [-3.33, 10.71, 38.92], [-3.34, 8.41, 37.78], [-6.61, 8.41, 36.69], [2.13, 4.53, 35.53], [-4.44, 9.19, 35.54], [-2.33, 10.01, 34.42], [-5.51, 9.94, 33.22], [1.03, 2.96, 32.05], [-5.53, 7.61, 32.02], [-3.28, 8.47, 31.18]], "largest_force_eV_per_A": 0.01}, "run_times": ["structure search with the learned potential PET-MAD and D3 (130 atoms): 353 s on 16 vCPUs (AMD EPYC).", "r²SCAN+rVV10 potentials and edges of a bulk crystal in our DFT code (2 atoms): 8 s on 16 vCPUs (AMD EPYC).", "HSE06 band edges of a bulk crystal in our DFT code (2 atoms): 15 s on 16 vCPUs (AMD EPYC).", "r²SCAN+rVV10 relaxation of a slab in our DFT code, 3 runs (64 to 130 atoms): 26 to 328 s each on 16 vCPUs (AMD EPYC).", "r²SCAN+rVV10 single point of a slab in our DFT code, 3 runs (64 to 130 atoms): 52 to 318 s each on 16 vCPUs (AMD EPYC)."]}